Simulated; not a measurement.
{"material": "I-4 Cu₂ZnSnSe₄(100) on Amm2 BaTiO₃(100)", "family": "junctions of semiconductors and insulators", "design": {"substrate": "BaTiO3 Amm2", "film": "Cu2ZnSnSe4", "fit": 1}, "method": "One abrupt interface between two stoichiometric slabs in vacuum, at 0 K, with the film strained to the substrate. Indices are on the axes of each space group's standard setting. Each crystal was relaxed beforehand in r²SCAN+rVV10 in VASP. The learned potential PET-MAD ranked its faces and endings, and with D3 chose the arrangement, and but for magnetic metals and some other magnets set the film's thinning and inner displacements and each slab's far face, which DFT holds as they are. r²SCAN+rVV10 in our DFT code (PAW, 480 eV, dipole correction) relaxed up to 6 Å on each side of the interface, and the same atoms of each slab alone, for up to three pairs of endings. The values are those of the pair with the highest work of separation less the cost of its two cuts, which is the potential's less what the bare slabs gain in DFT. Band edges are those of the unstrained bulk crystals in HSE06, plus any spin–orbit shift from r²SCAN in VASP, lined up by the atoms' potentials in each slab's middle, and followed to the interface along any field there.", "check_against_measurements": {"summary": "The valence offsets were compared with published measurements on 103 pairs, whatever face was measured, and the conduction offsets on 40, many of them derived from measured gaps. They were 0.91 and 0.93 eV off (root mean square). Half of the valence offsets were within 0.38 eV, but 19 missed by over 1 eV, and the worst by 3.9 eV. Sorted afterwards, those with a face that is said to be made neutral by a partly filled plane, or with a warning of a field, did no better than predicting no change, and those with a gap of over 6 eV were about 1.2 eV off. The work and the dipole are unchecked. About a fifth of the library was added after this comparison: most of its magnets, ordered alloys and semimetals, every crystal of over 24 atoms, and those with Pr, Nd or a noble gas.", "properties": {"valence offset": {"bar": "missed, with a mean error in a change of 0.92 eV, against a bar of 0.35 and 1.76 for predicting no change", "least_change_taken_as_resolved": "0.95 eV"}, "conduction offset": {"bar": "missed, with a mean error in a change of 0.70 eV, against a bar of 0.35 and 1.42 for predicting no change", "least_change_taken_as_resolved": "0.95 eV"}}}, "warnings": ["Nothing tests how far the two crystals would react in time, or whether this interface could be grown. Other faces, endings or oxygen contents can give very different values."], "caution": "Some of these results are doubtful; see the notes after them.", "substrate": {"formula": "BaTiO3", "space_group": "Amm2", "lattice_lengths_A": [3.972, 5.668, 5.683], "face": "(100)", "cells_in_the_ending": 1, "outer_planes_before_relaxing": "TiO₂, BaO at 2.0 Å", "on_the_relaxed_bare_face": "each element's outermost atom lies at a depth of 0.0 Å for O, 0.1 Å for Ti and 1.9 Å for Ba", "hse06_gap_eV": 3.52, "r2scan_rvv10_gap_without_spin_orbit_coupling_eV": 2.44, "spin_orbit_coupling_included": true, "bare_ionisation_energy_eV": 7.51, "bare_electron_affinity_eV": 4.0}, "film": {"formula": "Cu2ZnSnSe4", "space_group": "I-4", "lattice_lengths_A": [5.678, 5.678, 11.33], "face": "(100)", "cells_in_the_ending": 1, "outer_planes_before_relaxing": "Se₂, Cu₂ZnSn at 1.5 Å, Se₄ at 2.9 Å (the cut goes through a plane of Se₄, and leaves it partly filled, with Se₂)", "on_the_relaxed_bare_face": "each element's outermost atom lies at a depth of 0.0 Å for Se, 1.4 Å for Sn, 1.5 Å for Zn and 1.6 Å for Cu", "note": "The lattice lengths are the unstrained crystal's, and the bare levels the strained film's.", "hse06_gap_eV": 0.76, "r2scan_rvv10_gap_without_spin_orbit_coupling_eV": 0.08, "spin_orbit_coupling_included": true, "bare_ionisation_energy_eV": 5.28, "bare_electron_affinity_eV": 4.52}, "fit": "1 cell of Cu₂ZnSnSe₄(100) on 4 of BaTiO₃(100), with [010] along [001], in 64.4 Å² and 164 atoms; the film is strained by +0.1% and +0.1% in the plane and +0.0% along its normal", "values": {"valence_offset_eV": 1.38, "conduction_offset_eV": -1.38, "work_of_separation_J_per_m2": 0.36, "shortest_distance_across_A": 2.81, "interface_dipole_eV": -0.85, "alignment": "straddling (type I), with the lower conduction edge in Cu₂ZnSnSe₄ and the higher valence edge in Cu₂ZnSnSe₄"}, "standard_errors": {"work_of_separation_J_per_m2": 0.02, "valence_offset_eV": 1.08, "conduction_offset_eV": 1.08, "interface_dipole_eV": 1.08, "shortest_distance_across_A": 0.16}, "definitions": {"valence_offset_eV": "The film's valence edge less the substrate's.", "conduction_offset_eV": "The film's conduction edge less the substrate's.", "work_of_separation_J_per_m2": "The energy to part the interface into two relaxed slabs, with the film still strained.", "shortest_distance_across_A": "The shortest distance between an atom of the substrate and one of the film.", "interface_dipole_eV": "How far joining raises the film's levels against the substrate's, from where a common vacuum level puts them.", "standard_errors": "Rough allowances for tied endings, a field in a slab, charge in r²SCAN's bands or a semimetal's gap on the k-mesh. They aren't statistical, and leave out the method's own error."}, "search": ["the learned potential PET-MAD, with D3's dispersion, relaxed 64 placings of 4 pairs of endings, and has a work of separation of 0.38 J/m² for this one", "BaTiO₃ ends, before relaxing and in one cell of its face, in TiO₂, BaO at 2.0 Å", "Cu₂ZnSnSe₄ ends, before relaxing and in one cell of its face, in Se₂, Cu₂ZnSn at 1.5 Å, Se₄ at 2.9 Å (the cut goes through a plane of Se₄, and leaves it partly filled, with Se₂)"], "other_endings": ["in the same DFT with BaTiO₃ ending in BaO, TiO₂ at 2.0 Å and Cu₂ZnSnSe₄ ending in another arrangement of the same planes, which ranks 0.01 J/m² behind: valence offset −0.79 eV, conduction offset −3.54 eV, dipole +1.30 eV and work of separation 0.31 J/m², with a bare ionisation energy of 3.91 eV for BaTiO₃, a bare ionisation energy of 5.99 eV for Cu₂ZnSnSe₄ and Se–O nearest across (its joined cell's furthest atom, of Cu, moved 0.90 Å; less sure, for a field in a slab and charge in r²SCAN's own bands)", "in the same DFT with BaTiO₃ ending in BaO, TiO₂ at 2.0 Å, which ranks 0.09 J/m² behind: valence offset −0.13 eV, conduction offset −2.88 eV, dipole +1.24 eV and work of separation 0.27 J/m², with a bare ionisation energy of 3.91 eV for BaTiO₃ and Se–Ba nearest across (its joined cell's furthest atom, of Cu, moved 1.13 Å; less sure, for a field in a slab and next to no gap in the joined cell)", "another pair of endings ties with the first, in this ranking or in the potential's alone, so its values could have come first"], "bonding": "shortest distance across 2.81 Å (Se–Ti, the film's atom first); contacts within 1.17 times their covalent radii and 0.7 Å of both atoms' shortest: Se–Ti 3.1 per nm² at 2.81 Å", "structure": {"cell_A": [[4.024, 4.013, 0.0], [-8.006, 8.027, 0.0], [0.0, 0.0, 57.6]], "symbols": "Ba O Ti O O Ba O Ti O O Ba O Ti O O Ba O Ti O O Ba O Ti O O Ba O Ti O O Ba O Ti O O Ba O Ti O O Ba O Ti O O Ba O Ti O O Ba O Ti O O Ba O Ti O O Ba O Ti O O Ba O Ti O O Ba O Ti O O Ba O Ti O O Ba O Ti O O Ba O Ti O O Ba O Ti O O Ba O Ti O O Se Se Cu Cu Zn Sn Se Se Se Se Cu Cu Zn Sn Se Se Se Se Cu Cu Zn Sn Se Se Se Se Cu Cu Zn Sn Se Se Se Se Cu Cu Zn Sn Se Se Se Se Cu Cu Zn Sn Se Se Se Se Cu Cu Zn Sn Se Se Se Se Cu Cu Zn Sn Se Se", "substrate_atoms": 100, "positions_from_the_learned_potential_A": [[-4.0, 4.01, 7.31], [-1.94, 6.08, 7.27], [-2.02, 5.99, 9.16], [-1.96, 4.08, 9.17], [-3.93, 6.06, 9.17], [-4.0, 4.02, 11.21], [-1.94, 6.08, 11.2], [-2.03, 5.98, 13.17], [-1.95, 4.09, 13.17], [-3.92, 6.07, 13.17], [-4.0, 4.02, 15.16], [-1.94, 6.08, 15.16], [-2.03, 5.98, 17.14], [-1.95, 4.09, 17.14], [-3.92, 6.07, 17.14], [-4.0, 4.02, 19.13], [-1.94, 6.08, 19.13], [-2.05, 5.97, 21.1], [-1.93, 4.12, 21.12], [-3.89, 6.07, 21.11], [-4.0, 4.03, 23.2], [-1.91, 6.09, 23.11], [-2.01, 5.95, 25.0], [-1.9, 4.14, 25.12], [-3.8, 6.13, 25.12], [-3.99, 8.02, 7.31], [-5.95, 6.08, 7.27], [-2.01, 10.0, 9.16], [-1.94, 8.1, 9.17], [-3.92, 10.07, 9.17], [-3.99, 8.03, 11.21], [-5.95, 6.08, 11.2], [-2.02, 9.99, 13.17], [-1.94, 8.11, 13.17], [-3.91, 10.08, 13.17], [-3.99, 8.03, 15.16], [-5.95, 6.08, 15.16], [-2.02, 9.99, 17.14], [-1.94, 8.11, 17.14], [-3.91, 10.08, 17.14], [-3.99, 8.03, 19.13], [-5.95, 6.08, 19.13], [-2.04, 9.97, 21.13], [-1.92, 8.11, 21.11], [-3.89, 10.08, 21.11], [-3.98, 8.02, 23.17], [-5.93, 6.05, 23.08], [-2.07, 9.99, 25.02], [-1.88, 8.2, 25.16], [-3.87, 10.1, 25.05], [-8.0, 8.02, 7.31], [2.07, 2.06, 7.27], [-6.02, 10.0, 9.16], [-5.96, 8.1, 9.17], [0.07, 2.05, 9.17], [-8.0, 8.03, 11.21], [2.07, 2.06, 11.2], [1.97, 1.97, 13.17], [-5.95, 8.11, 13.17], [0.09, 2.06, 13.17], [0.01, 0.01, 15.16], [-5.94, 10.09, 15.16], [1.97, 1.97, 17.14], [-5.95, 8.11, 17.14], [0.09, 2.06, 17.14], [0.01, 0.01, 19.13], [-5.94, 10.09, 19.13], [1.95, 1.94, 21.11], [-5.95, 8.12, 21.12], [0.09, 2.06, 21.11], [4.01, 4.01, 23.15], [2.06, 2.11, 23.07], [1.93, 1.93, 24.98], [-5.95, 8.15, 24.91], [0.13, 2.08, 25.08], [0.02, 4.01, 7.31], [-1.95, 2.06, 7.27], [1.99, 5.99, 9.16], [2.06, 4.08, 9.17], [0.08, 6.06, 9.17], [0.02, 4.02, 11.21], [-1.95, 2.06, 11.2], [1.98, 5.98, 13.17], [2.07, 4.09, 13.17], [0.1, 6.07, 13.17], [0.02, 4.02, 15.16], [-1.95, 2.06, 15.16], [1.98, 5.98, 17.14], [2.07, 4.09, 17.14], [0.1, 6.07, 17.14], [0.02, 4.02, 19.13], [-1.95, 2.06, 19.13], [1.96, 5.96, 21.09], [2.07, 4.12, 21.1], [0.12, 6.09, 21.11], [0.01, 4.02, 23.17], [-1.96, 2.06, 23.11], [1.96, 5.96, 24.98], [2.09, 4.15, 25.11], [0.15, 6.11, 25.13], [1.32, 5.98, 50.19], [-1.11, 5.87, 50.33], [-5.96, 8.18, 47.95], [-1.79, 7.22, 48.6], [-1.83, 3.98, 48.81], [1.81, 3.46, 49.12], [-3.73, 8.11, 47.53], [-3.9, 4.0, 47.45], [3.89, 4.07, 47.42], [0.02, 3.95, 47.25], [0.09, 6.04, 46.05], [0.07, 1.97, 45.95], [-3.9, 10.14, 46.01], [-3.92, 6.03, 45.94], [-1.94, 2.09, 44.66], [-5.94, 9.93, 44.61], [-1.8, 6.06, 44.51], [-1.99, 10.04, 44.46], [-5.92, 8.03, 43.15], [-1.91, 8.03, 43.14], [-1.92, 4.02, 43.15], [2.09, 4.02, 43.14], [-3.93, 8.11, 41.82], [0.07, 7.92, 41.77], [-7.82, 8.06, 41.67], [-0.0, 4.02, 41.62], [0.09, 6.02, 40.31], [0.08, 2.01, 40.3], [-3.91, 10.04, 40.31], [-3.92, 6.03, 40.3], [-1.94, 2.09, 38.98], [-5.94, 9.93, 38.94], [-1.8, 6.06, 38.83], [-1.99, 10.04, 38.79], [-5.92, 8.03, 37.47], [-1.91, 8.03, 37.46], [-1.92, 4.02, 37.47], [2.09, 4.02, 37.46], [-3.93, 8.11, 36.14], [0.07, 7.92, 36.1], [-7.82, 8.06, 35.99], [-0.0, 4.02, 35.95], [0.09, 6.02, 34.63], [0.08, 2.01, 34.62], [-3.91, 10.04, 34.63], [-3.92, 6.03, 34.62], [-1.94, 2.09, 33.31], [-5.94, 9.93, 33.26], [-1.78, 6.02, 33.16], [-6.0, 6.07, 33.12], [-5.87, 8.05, 31.71], [-1.84, 8.05, 31.87], [-2.04, 4.0, 31.76], [2.03, 4.02, 31.84], [-3.77, 8.03, 30.5], [-3.98, 4.25, 30.31], [-7.92, 7.99, 30.39], [-0.04, 3.9, 30.23], [-0.05, 6.1, 29.72], [0.71, 1.9, 29.27], [-3.78, 9.95, 29.07], [-3.24, 6.26, 28.57], [-5.76, 9.31, 27.69], [-5.85, 6.84, 27.71]], "relaxed_positions_A": [[-4.0, 4.01, 7.31], [-1.94, 6.08, 7.27], [-2.02, 5.99, 9.16], [-1.96, 4.08, 9.17], [-3.93, 6.06, 9.17], [-4.0, 4.02, 11.21], [-1.94, 6.08, 11.2], [-2.03, 5.98, 13.17], [-1.95, 4.09, 13.17], [-3.92, 6.07, 13.17], [-4.0, 4.02, 15.16], [-1.94, 6.08, 15.16], [-2.03, 5.98, 17.14], [-1.95, 4.09, 17.14], [-3.92, 6.07, 17.14], [-4.0, 4.02, 19.13], [-1.94, 6.08, 19.13], [-2.04, 5.97, 21.09], [-1.94, 4.11, 21.12], [-3.89, 6.08, 21.11], [-3.99, 4.04, 23.21], [-1.91, 6.09, 23.12], [-2.0, 5.95, 25.0], [-1.89, 4.14, 25.12], [-3.8, 6.13, 25.14], [-3.99, 8.02, 7.31], [-5.95, 6.08, 7.27], [-2.01, 10.0, 9.16], [-1.94, 8.1, 9.17], [-3.92, 10.07, 9.17], [-3.99, 8.03, 11.21], [-5.95, 6.08, 11.2], [-2.02, 9.99, 13.17], [-1.94, 8.11, 13.17], [-3.91, 10.08, 13.17], [-3.99, 8.03, 15.16], [-5.95, 6.08, 15.16], [-2.02, 9.99, 17.14], [-1.94, 8.11, 17.14], [-3.91, 10.08, 17.14], [-3.99, 8.03, 19.13], [-5.95, 6.08, 19.13], [-2.04, 9.97, 21.11], [-1.92, 8.11, 21.11], [-3.89, 10.08, 21.11], [-3.97, 8.02, 23.18], [-5.92, 6.05, 23.09], [-2.07, 9.99, 25.01], [-1.88, 8.2, 25.17], [-3.87, 10.1, 25.05], [-8.0, 8.02, 7.31], [2.07, 2.06, 7.27], [-6.02, 10.0, 9.16], [-5.96, 8.1, 9.17], [0.07, 2.05, 9.17], [-8.0, 8.03, 11.21], [2.07, 2.06, 11.2], [1.97, 1.97, 13.17], [-5.95, 8.11, 13.17], [0.09, 2.06, 13.17], [0.01, 0.01, 15.16], [-5.94, 10.09, 15.16], [1.97, 1.97, 17.14], [-5.95, 8.11, 17.14], [0.09, 2.06, 17.14], [0.01, 0.01, 19.13], [-5.94, 10.09, 19.13], [1.95, 1.95, 21.1], [-5.95, 8.12, 21.12], [0.09, 2.06, 21.11], [4.01, 4.01, 23.15], [2.06, 2.12, 23.07], [1.92, 1.94, 24.97], [-5.95, 8.16, 24.92], [0.12, 2.08, 25.07], [0.02, 4.01, 7.31], [-1.95, 2.06, 7.27], [1.99, 5.99, 9.16], [2.06, 4.08, 9.17], [0.08, 6.06, 9.17], [0.02, 4.02, 11.21], [-1.95, 2.06, 11.2], [1.98, 5.98, 13.17], [2.07, 4.09, 13.17], [0.1, 6.07, 13.17], [0.02, 4.02, 15.16], [-1.95, 2.06, 15.16], [1.98, 5.98, 17.14], [2.07, 4.09, 17.14], [0.1, 6.07, 17.14], [0.02, 4.02, 19.13], [-1.95, 2.06, 19.13], [1.96, 5.97, 21.08], [2.06, 4.12, 21.1], [0.11, 6.08, 21.11], [0.01, 4.02, 23.17], [-1.96, 2.06, 23.12], [1.97, 5.96, 24.98], [2.09, 4.15, 25.12], [0.15, 6.12, 25.13], [1.35, 5.99, 50.16], [-1.08, 5.88, 50.3], [-5.93, 8.19, 47.92], [-1.76, 7.23, 48.57], [-1.81, 3.99, 48.78], [1.84, 3.47, 49.09], [-3.71, 8.12, 47.5], [-3.87, 4.0, 47.42], [3.92, 4.08, 47.39], [0.05, 3.96, 47.22], [0.12, 6.05, 46.02], [0.1, 1.97, 45.92], [-3.88, 10.14, 45.98], [-3.89, 6.04, 45.91], [-1.91, 2.1, 44.63], [-5.91, 9.94, 44.58], [-1.77, 6.06, 44.48], [-1.96, 10.05, 44.43], [-5.89, 8.03, 43.12], [-1.88, 8.04, 43.11], [-1.89, 4.03, 43.12], [2.12, 4.03, 43.11], [-3.9, 8.12, 41.79], [0.1, 7.93, 41.74], [-7.79, 8.07, 41.64], [0.03, 4.03, 41.6], [0.12, 6.03, 40.28], [0.11, 2.02, 40.27], [-3.89, 10.05, 40.28], [-3.9, 6.03, 40.27], [-1.91, 2.1, 38.95], [-5.91, 9.94, 38.91], [-1.77, 6.06, 38.8], [-1.96, 10.05, 38.76], [-5.89, 8.03, 37.44], [-1.88, 8.04, 37.43], [-1.89, 4.03, 37.44], [2.12, 4.03, 37.43], [-3.9, 8.12, 36.12], [0.1, 7.93, 36.07], [-7.79, 8.07, 35.97], [0.03, 4.03, 35.92], [0.12, 6.03, 34.6], [0.11, 2.02, 34.59], [-3.89, 10.05, 34.6], [-3.9, 6.03, 34.59], [-1.91, 2.1, 33.28], [-5.91, 9.94, 33.23], [-1.76, 6.03, 33.12], [-5.97, 6.05, 33.09], [-5.83, 8.03, 31.72], [-1.79, 8.03, 31.8], [-2.04, 4.01, 31.73], [2.05, 4.02, 31.8], [-3.75, 8.04, 30.48], [-3.95, 4.26, 30.25], [-7.87, 8.0, 30.39], [-0.03, 3.89, 30.2], [0.02, 6.1, 29.71], [0.73, 1.91, 29.24], [-3.77, 9.96, 29.05], [-3.27, 6.29, 28.49], [-5.76, 9.31, 27.68], [-5.86, 6.82, 27.68]], "largest_force_eV_per_A": 0.049}, "notes_on_the_results": {"known_limit": "Our DFT code often warns that a k-mesh, which is shifted off Γ, lacks the crystal's symmetry. For 107 bulk crystals with that warning, the HSE06 gaps were within 0.1 eV of VASP's. Its effect on the slabs is untested. ", "warnings": ["Cu₂ZnSnSe₄'s bare levels, and so the dipole, are those of its partly filled plane, and may be far from a real surface's. So may the line-up, where the crystals hardly bond.", "r²SCAN all but closes Cu₂ZnSnSe₄'s gap, so its edges are less sure."]}, "run_times": ["structure search with the learned potential PET-MAD and D3 (164 atoms): 563 s on 16 vCPUs (AMD EPYC).", "r²SCAN+rVV10 potentials and edges of a bulk crystal in our DFT code, 2 runs (5 to 8 atoms): 9 to 17 s each on 16 vCPUs (AMD EPYC, Intel Xeon).", "HSE06 band edges of a bulk crystal in our DFT code, 2 runs (5 to 8 atoms): 19 to 23 s each on 16 vCPUs (Intel Xeon).", "r²SCAN+rVV10 relaxation of a slab in our DFT code, 7 runs (64 to 164 atoms): 97 to 1,615 s each on 16 vCPUs (AMD EPYC, Intel Xeon).", "r²SCAN+rVV10 single point of a slab in our DFT code, 7 runs (64 to 164 atoms): 60 to 524 s each on 16 vCPUs (AMD EPYC, Intel Xeon)."]}